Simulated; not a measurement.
{"formula": "Ca3AlP3", "space_group": "Cmce", "property": "phonon spectrum", "method": {"name": "harmonic phonons by finite displacements in r²SCAN", "program": "The DFT code for the forces and phonopy 4.13 for the interpolation, with our own scripts for the force constants and sums", "known_error": "In our tests of r²SCAN on insulators without moments, the highest optical frequency at Γ, without any longitudinal shift, was typically 1.3% from the measured one (91 crystals) and the entropy at 298 K 1.2% (62), with nine in ten within about 6 and 4%, but one soft polar mode was 30% too low."}, "notes": ["The force constants are from frozen waves at 6 distinct wavevectors, on a superlattice that is at least 12 Å across.", "The LO–TO splitting is from Born charges and ε∞ found by perturbation theory with r²SCAN.", "The optical frequencies at Γ are without the shift of the longitudinal modes.", "The sums over the modes are given whether or not the crystal survives to each temperature, and leave out anharmonicity and thermal expansion.", "An instability between the calculated wavevectors could be missed, as could a weak one to a uniform strain.", "The Debye temperature is that of a Debye spectrum with the same mean frequency, and can lie far from the usual one, which rests on the sound waves.", "The dispersion's lines are in the reciprocal axes of the conventional cell, and run from Γ up to the wave that doubles the primitive cell. A point with * is interpolated, which is least sure for the lowest branches, and can make a real mode imaginary. At ζ = 0 the longitudinal modes have their shift for that direction.", "Wavevectors q are in the reciprocal axes of the conventional cell.", "The remaining notes are on the crystal's structure and ground state.", "The gap in r²SCAN is typically 20 to 30% too narrow, by our tests."], "caution": "The crystal's structure or ground state is in some doubt; see the notes after the results.", "structure": {"cell": {"a": 17.89, "b": 6.213, "c": 11.785}, "sites": [["Ca", "8f", 0, 0.1696, 0.1515], ["Ca", "16g", 0.1785, 0.1831, 0.8678], ["Al", "8d", 0.4142, 0, 0], ["P", "8f", 0, 0.2159, 0.3953], ["P", "16g", 0.1596, 0.2135, 0.6213]], "relaxed_in": "r²SCAN", "starting_structure": "a guess, made by putting other elements into another crystal's structure, and relaxing or resizing it with learned potentials"}, "values": {"has_imaginary_modes": false, "highest_frequency_cm-1": 447, "optical_frequencies_at_gamma_cm-1": [77, 77, 78, 94, 110, 110, 113, 116, 117, 125, 128, 129, 130, 136, 136, 140, 141, 143, 145, 152, 153, 155, 159, 160, 161, 162, 167, 170, 175, 178, 184, 186, 186, 186, 187, 192, 193, 196, 198, 198, 199, 202, 202, 204, 207, 213, 214, 220, 221, 224, 225, 226, 226, 230, 232, 232, 235, 236, 239, 244, 247, 249, 263, 271, 278, 330, 334, 349, 349, 356, 364, 381, 389, 403, 403, 405, 421, 422, 424, 432, 437], "highest_longitudinal_frequency_at_gamma_cm-1": 447, "frequencies_at_zone_boundary_cm-1": {"q = (0, 0, 1/2)": [49, 49, 52, 52, 91, 91, 94, 94, 112, 112, 114, 114, 122, 122, 125, 125, 130, 130, 137, 137, 145, 145, 151, 151, 154, 154, 160, 160, 164, 164, 181, 181, 183, 183, 184, 184, 187, 187, 193, 193, 199, 199, 202, 202, 205, 205, 206, 206, 212, 212, 218, 218, 223, 223, 229, 229, 232, 232, 236, 236, 243, 243, 253, 253, 268, 268, 274, 274, 331, 331, 349, 349, 360, 360, 385, 385, 405, 405, 419, 419, 429, 429, 439, 439], "q = (1, 0, 0)": [62, 63, 64, 64, 104, 105, 105, 105, 106, 106, 113, 117, 118, 121, 125, 128, 131, 132, 137, 139, 141, 142, 144, 149, 153, 154, 158, 160, 169, 171, 171, 173, 174, 177, 178, 179, 180, 189, 193, 195, 196, 197, 199, 199, 203, 206, 207, 208, 208, 210, 210, 213, 223, 223, 226, 226, 242, 244, 244, 246, 249, 249, 251, 255, 256, 270, 272, 280, 323, 329, 349, 350, 360, 367, 385, 401, 402, 404, 422, 425, 430, 431, 431, 434], "q = (1/2, 1/2, 0)": [75, 75, 80, 80, 85, 85, 91, 91, 102, 102, 103, 103, 116, 116, 122, 122, 127, 127, 130, 130, 133, 133, 142, 142, 149, 149, 150, 150, 165, 165, 167, 167, 177, 177, 188, 188, 193, 193, 194, 194, 197, 197, 207, 207, 210, 210, 215, 215, 218, 218, 221, 221, 232, 232, 236, 236, 243, 243, 251, 251, 260, 260, 262, 262, 270, 270, 277, 277, 332, 332, 350, 350, 369, 369, 387, 387, 404, 404, 417, 417, 426, 426, 435, 435], "q = (1/2, 1/2, 1/2)": [76, 76, 79, 79, 86, 86, 90, 90, 99, 99, 104, 104, 113, 113, 123, 123, 123, 123, 131, 131, 140, 140, 146, 146, 148, 148, 154, 154, 160, 160, 171, 171, 178, 178, 180, 180, 192, 192, 198, 198, 201, 201, 208, 208, 210, 210, 214, 214, 215, 215, 219, 219, 226, 226, 236, 236, 247, 247, 249, 249, 258, 258, 262, 262, 272, 272, 276, 276, 332, 332, 350, 350, 368, 368, 386, 386, 410, 410, 412, 412, 429, 429, 434, 434], "q = (1, 0, 1/2)": [79, 79, 79, 79, 88, 88, 89, 89, 113, 113, 118, 118, 120, 120, 130, 130, 136, 136, 138, 138, 140, 140, 143, 143, 145, 145, 164, 164, 165, 165, 173, 173, 178, 178, 179, 179, 184, 184, 187, 187, 198, 198, 202, 202, 204, 204, 205, 205, 210, 210, 218, 218, 220, 220, 225, 225, 241, 241, 247, 247, 252, 252, 253, 253, 263, 263, 274, 274, 326, 326, 349, 349, 363, 363, 391, 391, 404, 404, 424, 424, 432, 432, 433, 433]}, "dispersion_cm-1": {"(ζ, 0, 0)": {"ζ = 0": [0, 0, 0, 77, 77, 78, 94, 110, 110, 113, 116, 117, 125, 127, 129, 130, 136, 136, 140, 142, 145, 148, 152, 153, 155, 159, 160, 161, 162, 167, 170, 175, 183, 186, 186, 186, 187, 189, 193, 193, 196, 198, 198, 199, 202, 203, 204, 207, 213, 214, 220, 221, 224, 225, 226, 226, 230, 232, 235, 236, 239, 243, 247, 249, 263, 271, 273, 278, 333, 334, 349, 349, 356, 364, 381, 403, 403, 405, 421, 422, 424, 432, 432, 437], "ζ = 1/2*": [33, 34, 58, 80, 80, 87, 93, 104, 110, 111, 119, 119, 122, 125, 127, 129, 135, 138, 140, 142, 145, 147, 149, 150, 153, 157, 159, 162, 163, 167, 169, 172, 176, 180, 180, 185, 187, 191, 191, 193, 196, 196, 196, 199, 204, 205, 206, 208, 209, 213, 216, 218, 224, 225, 226, 226, 232, 239, 243, 243, 245, 246, 247, 250, 260, 270, 275, 276, 328, 331, 349, 349, 358, 366, 383, 401, 403, 404, 421, 424, 427, 431, 434, 435], "ζ = 1": [62, 63, 64, 64, 104, 105, 105, 105, 106, 106, 113, 117, 118, 121, 125, 128, 131, 132, 137, 139, 141, 142, 144, 149, 153, 154, 158, 160, 169, 171, 171, 173, 174, 177, 178, 179, 180, 189, 193, 195, 196, 197, 199, 199, 203, 206, 207, 208, 208, 210, 210, 213, 223, 223, 226, 226, 242, 244, 244, 246, 249, 249, 251, 255, 256, 270, 272, 280, 323, 329, 349, 350, 360, 367, 385, 401, 402, 404, 422, 425, 430, 431, 431, 434]}, "(0, ζ, 0)": {"ζ = 0": [0, 0, 0, 77, 77, 78, 94, 110, 110, 113, 116, 117, 126, 127, 129, 130, 136, 136, 140, 141, 143, 145, 152, 153, 155, 159, 160, 161, 162, 167, 170, 175, 178, 183, 186, 186, 186, 192, 193, 196, 198, 198, 199, 202, 202, 204, 207, 209, 213, 214, 221, 224, 225, 225, 226, 230, 232, 232, 235, 236, 239, 243, 247, 249, 263, 270, 271, 290, 330, 334, 349, 349, 356, 364, 381, 389, 403, 403, 405, 421, 422, 432, 436, 447], "ζ = 1/2*": [74, 77, 81, 81, 82, 84, 90, 93, 102, 103, 103, 105, 116, 117, 118, 120, 124, 125, 129, 130, 134, 138, 140, 147, 148, 152, 153, 156, 164, 165, 166, 170, 170, 174, 181, 184, 188, 192, 194, 196, 200, 201, 204, 209, 209, 212, 213, 216, 221, 221, 221, 222, 231, 233, 237, 239, 240, 247, 249, 251, 255, 261, 261, 261, 268, 272, 276, 278, 331, 333, 350, 351, 369, 369, 382, 391, 402, 405, 413, 421, 424, 428, 433, 437], "ζ = 1": [62, 63, 64, 64, 104, 105, 105, 105, 106, 106, 113, 117, 118, 121, 125, 128, 131, 132, 137, 139, 141, 142, 144, 149, 153, 154, 158, 160, 169, 171, 171, 173, 174, 177, 178, 179, 180, 189, 193, 195, 196, 197, 199, 199, 203, 206, 207, 208, 208, 210, 210, 213, 223, 223, 226, 226, 242, 244, 244, 246, 249, 249, 251, 255, 256, 270, 272, 280, 323, 329, 349, 350, 360, 367, 385, 401, 402, 404, 422, 425, 430, 431, 431, 434]}, "(0, 0, ζ)": {"ζ = 0": [0, 0, 0, 77, 78, 78, 94, 110, 111, 113, 116, 117, 125, 127, 129, 132, 136, 136, 140, 141, 143, 145, 152, 153, 155, 159, 160, 162, 163, 167, 170, 175, 178, 183, 186, 186, 186, 187, 192, 193, 196, 198, 198, 199, 202, 202, 207, 211, 213, 214, 220, 224, 225, 226, 226, 227, 230, 232, 235, 236, 239, 243, 247, 249, 261, 271, 278, 280, 330, 334, 349, 349, 356, 364, 381, 389, 403, 405, 417, 421, 424, 432, 437, 441], "ζ = 1/4*": [26, 27, 47, 67, 71, 85, 96, 109, 114, 115, 115, 116, 122, 125, 129, 130, 131, 134, 137, 138, 143, 146, 147, 151, 153, 159, 160, 160, 163, 164, 178, 180, 182, 183, 184, 185, 187, 188, 191, 194, 197, 197, 198, 203, 204, 205, 206, 209, 212, 214, 216, 222, 224, 226, 226, 229, 230, 233, 235, 238, 238, 247, 248, 249, 264, 270, 277, 277, 330, 333, 349, 349, 357, 363, 382, 388, 404, 405, 417, 420, 426, 431, 437, 440], "ζ = 1/2": [49, 49, 52, 52, 91, 91, 94, 94, 112, 112, 114, 114, 122, 122, 125, 125, 130, 130, 137, 137, 145, 145, 151, 151, 154, 154, 160, 160, 164, 164, 181, 181, 183, 183, 184, 184, 187, 187, 193, 193, 199, 199, 202, 202, 205, 205, 206, 206, 212, 212, 218, 218, 223, 223, 229, 229, 232, 232, 236, 236, 243, 243, 253, 253, 268, 268, 274, 274, 331, 331, 349, 349, 360, 360, 385, 385, 405, 405, 419, 419, 429, 429, 439, 439]}}, "density_of_states": {"bin_width_cm-1": 25, "percent_of_modes": [0, 1, 3, 6, 9, 12, 8, 11, 14, 9, 8, 1, 0, 4, 3, 2, 5, 5]}, "mean_frequency_cm-1": 216, "mean_frequency_by_element_cm-1": {"Ca": 165, "Al": 318, "P": 234}, "debye_temperature_of_the_mean_frequency_K": 415, "widest_gap_cm-1": 33, "branch_groups": [{"branches": 68, "range_cm-1": [0, 290], "kinetic_energy_percent": {"Ca": 52, "P": 41}}, {"branches": 2, "range_cm-1": [323, 334], "kinetic_energy_percent": {"P": 91}}, {"branches": 4, "range_cm-1": [349, 369], "kinetic_energy_percent": {"P": 59, "Al": 35}}, {"branches": 10, "range_cm-1": [381, 447], "kinetic_energy_percent": {"Al": 61, "P": 36}}], "zero_point_energy_meV_per_atom": 40.2, "vibrational_free_energy_meV_per_atom": {"50 K": 40, "100 K": 38, "200 K": 23, "298 K": -1, "600 K": -117, "1000 K": -330}, "vibrational_entropy_J_per_K_mol_atoms": {"50 K": 1.9, "100 K": 7.8, "200 K": 19.4, "298 K": 28.0, "600 K": 44.5, "1000 K": 57.0}, "isochoric_heat_capacity_J_per_K_mol_atoms": {"50 K": 4.7, "100 K": 12.8, "200 K": 20.1, "298 K": 22.5, "600 K": 24.3, "1000 K": 24.7}, "isochoric_specific_heat_at_298_K_J_per_g_K": 0.656, "mean_on_site_force_constant_N_per_m": {"Ca": 72, "Al": 183, "P": 116}, "rms_displacement_along_one_axis_at_298_K_Å": {"Ca": 0.105, "Al": 0.089, "P": 0.097}, "rms_displacement_along_one_axis_at_0_K_Å": {"Ca": 0.054, "Al": 0.051, "P": 0.054}, "rms_displacement_by_axis_at_298_K_Å": {"Ca": {"a": 0.104, "b": 0.111, "c": 0.1}, "Al": {"a": 0.089, "b": 0.087, "c": 0.091}, "P": {"a": 0.093, "b": 0.104, "c": 0.093}}}, "ground_state": {"method": "r²SCAN", "program": "dft", "energy_above_hull_meV_per_atom": 23, "magnetic_order": "none"}, "notes_on_the_results": {"notes": ["The zone's boundary is listed only where a wave doubles the cell. The softest mode there has 52% of its kinetic energy on Ca, 37% on P and 11% on Al, and moves the atoms mostly along a.", "The remaining notes are on the crystal's structure and ground state.", "The crystal lies 23 meV per atom above another structure of this formula, one built by analogy with a form of Ca₃InP₃, in space group Pnma."]}, "run_times": {"this_property": ["r²SCAN single point, 103 runs: from 12 s (28 atoms, 48 k-points) to 1.8 min (56 atoms, 24 k-points) on 16 vCPUs, summing to 68 min.", "r²SCAN DFPT permittivity and Born charges with their ground state (28 atoms, 45 k-points, further k-points of its own for the field's response): 1.8 min on 16 vCPUs (AMD EPYC).", "phonopy, phonon spectrum and thermal properties from given force constants (28 atoms): 10 s on 4 vCPUs (Intel Xeon).", "phonopy, phonon density of states from given force constants (28 atoms): 2 s on 4 vCPUs (Intel Xeon).", "phonopy, phonon dispersion from given force constants (28 atoms): 2 s on 4 vCPUs (Intel Xeon).", "Together these used 19 vCPU-hours."]}}